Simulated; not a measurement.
{"subject": "Diffusion of P in place of Si, with one Si vacancy, along the (211) twin boundary of MoSi2 (C11b)", "series": ["Vacancies, alone or with a guest, diffusing along the (211) twin boundary of MoSi2 (C11b), in which the moving element changes", "Diffusion of P in place of Si, with one Si vacancy, along grain boundaries of MoSi2 (C11b), in which the boundary changes"], "method": "Plane-wave PAW r²SCAN, at a cutoff of 450 eV, with no spin–orbit coupling, zero-point energy, tunnelling or entropy. The periodic cell has 162 sites and one defect, 8.4 Å from its images. Its size is fixed, as are the atoms at its second boundary, 12.9 Å away. The perfect crystal's cell has 81 sites, and meshes that are about as dense. The perfect crystal's lowest form was also relaxed in r²SCAN in a cell of 432 sites. That changes its lowest energy by -0.36 eV in r²SCAN, -0.28 eV in PBEsol and -0.29 eV in RPBE, and the segregation energies count from there. The perfect crystal's barriers are still the smaller cell's. A learned potential proposed the defect's forms and the hops between them, some of several atoms at once, within about 4.5 Å of the boundary. An optimiser of ours then relaxed on r²SCAN's forces the forms that might be lowest, and the forms and saddles of the lowest routes, aiming at 0.03 eV/Å, on 4 k-points and with a Gaussian smearing of 0.25 eV. Those runs had no spin. It passed by those of the host's hops that the potential, corrected by the case's DFT results, put about 0.3 eV or more under their route's top. Hops in which atoms pass from site to site in a ring round the cell, or that take an antisite about half its width from the rest of the defect, were left out. Each relaxed hop was traced from end to end, in steps that move no atom by more than about 1 Å, so a short one may have no points but its ends and its top. No frequencies were calculated. Each energy is a single point on 27 k-points, with a search for lower electronic states, extrapolated from a smearing of 0.15 eV. There the program solves a few k-points and interpolates to the rest, and the search's trials take a coarser mesh. The other methods are such single points on r²SCAN's deciding structures, on 27 k-points, scaled to their own volume of MoSi2: PBEsol (300 eV, lengths × 0.9978) and RPBE (300 eV, lengths × 1.0101). Lengths, charges and moments are r²SCAN's. A route is a chain of hops that carries P on without end, at least partly along the named direction, and its migration barrier is its highest point over that defect's lowest form. A guest and its vacancy or extra atom travel together, within about half the cell's width, so routes on which they part are left out. Of the host's atoms only Si was sent from site to site, so forms and routes with antisites weren't sought, though any that turned up count. They could raise or lower the barrier. Each migration barrier counts from the lowest state in its own cell, so where the boundary binds the mover it can have a higher one than the crystal and still carry more.", "known_errors": "In random cases without a gap, a second search, twice as hard and on another potential, changed the easiest direction's value by 0.03 eV on average (2% of the mean value), and by over 0.1 eV in 4 of 32, and the other direction's by 0.02 eV on average (1% of the mean value), and by over 0.1 eV in 3 of 32. In tests, mostly of metals' grain boundaries, a new search in a cell of about twice the area changed the easiest direction's value by 0.15 eV on average (8% of the mean value), and by over 0.1 eV in 7 of 12, and the other direction's by 0.13 eV on average (6% of the mean value), and by over 0.1 eV in 3 of 11. One ordered boundary or interface at 0 K isn't a real one, which is more disordered and has many routes. In MoSi2 and WSi2 a defect's energy can converge slowly with the cell's size. So a weak binding's sign may differ at a lower coverage. ", "lab_check": "Too few measurements could be compared to pass or fail our migration barriers in conducting compounds. The mean error of r²SCAN was 1.56 eV for 3 loosely measured activation energies of guests in films of TiN (205% of their size, with all of ours too high). Such measurements disagree widely, and a film may have open gaps between its grains.", "clean_boundary": {"method": "r²SCAN", "crystal": "C11b", "disorientation_deg": 42.11, "energy_J_m2": 1.551, "excess_volume_A": 0.22, "work_of_separation_J_m2": 3.24, "roomiest_hole_radius_A": 2.23, "roomiest_hole_radius_in_the_bulk_A": 1.73, "repeat_in_coincidence_cells": 1, "found_by": "A search of 886 trials on interatomic potentials, ranked by the learned PET-MAD, varied the grains' slide, the boundary's number of atoms and its repeat, at the crystal's composition. r²SCAN relaxed the lowest candidates, and this is the lowest of those that ended soundly, or the simplest that ties with it."}, "in_the_perfect_crystal": [{"defect": "P in place of Si, with one Si vacancy", "searched": {"PET-MAD": {"starts": 42, "forms": 12, "paths": 32}, "r²SCAN": {"forms": 6, "paths": 5}}, "forms": [{"form": "A", "P": {"neighbours_A": {"Mo": [2.52, 2.52, 2.52, 2.52, 2.79], "Si": [2.74, 2.74, 2.74, 2.74, 3.22, 3.22, 3.22, 3.22]}, "next_atom_beyond_those_A": 3.94, "Voronoi_volume_A3": 15.0, "from_the_nearest_Si_site_A": 0.2, "Bader_charge_e": -0.76}, "emptiest_Si_site_before_it_was_emptied": {"neighbours_A": {"Si": [2.58, 2.63, 2.63, 2.63, 2.63, 3.2, 3.2, 3.2, 3.2], "Mo": [2.6, 2.6, 2.6, 2.6, 2.62]}, "next_atom_beyond_those_A": 4.11, "Voronoi_volume_A3": 13.4}, "nearest_atom_to_that_site_now_A": 2.37, "P_to_that_A": 2.37, "over_the_lowest_form_eV": {"r²SCAN": 0.0}}, {"form": "B", "P": {"neighbours_A": {"Mo": [2.5, 2.59, 2.59, 2.62, 2.68], "Si": [2.62, 2.62, 2.62, 2.75, 3.06, 3.06, 3.3, 3.3]}, "next_atom_beyond_those_A": 4.05, "Voronoi_volume_A3": 14.7, "from_the_nearest_Si_site_A": 0.12, "Bader_charge_e": -0.73}, "emptiest_Si_site_before_it_was_emptied": {"neighbours_A": {"Si": [2.58, 2.63, 2.63, 2.63, 2.63, 3.2, 3.2, 3.2, 3.2], "Mo": [2.6, 2.6, 2.6, 2.6, 2.62]}, "next_atom_beyond_those_A": 4.11, "Voronoi_volume_A3": 13.4}, "nearest_atom_to_that_site_now_A": 2.45, "P_to_that_A": 2.52, "over_the_lowest_form_eV": {"r²SCAN": 0.2}}, {"form": "C", "P": {"neighbours_A": {"Mo": [2.52, 2.56, 2.56, 2.56, 2.62], "Si": [2.59, 2.67, 2.67, 2.67, 2.78, 3.22, 3.22, 3.23, 3.23]}, "next_atom_beyond_those_A": 4.09, "Voronoi_volume_A3": 13.5, "from_the_nearest_Si_site_A": 0.02, "Bader_charge_e": -0.75}, "emptiest_Si_site_before_it_was_emptied": {"neighbours_A": {"Si": [2.58, 2.63, 2.63, 2.63, 2.63, 3.2, 3.2, 3.2, 3.2], "Mo": [2.6, 2.6, 2.6, 2.6, 2.62]}, "next_atom_beyond_those_A": 4.11, "Voronoi_volume_A3": 13.4}, "nearest_atom_to_that_site_now_A": 2.44, "P_to_that_A": 4.53, "over_the_lowest_form_eV": {"r²SCAN": 0.26}}, {"form": "D", "P": {"neighbours_A": {"Mo": [2.55, 2.55, 2.57, 2.57, 2.62], "Si": [2.59, 2.67, 2.67, 2.7, 2.7]}, "next_atom_beyond_those_A": 3.19, "Voronoi_volume_A3": 13.5, "from_the_nearest_Si_site_A": 0.03, "Bader_charge_e": -0.76}, "emptiest_Si_site_before_it_was_emptied": {"neighbours_A": {"Si": [2.58, 2.63, 2.63, 2.63, 2.63, 3.2, 3.2, 3.2, 3.2], "Mo": [2.6, 2.6, 2.6, 2.6, 2.62]}, "next_atom_beyond_those_A": 4.11, "Voronoi_volume_A3": 13.4}, "nearest_atom_to_that_site_now_A": 2.46, "P_to_that_A": 5.24, "over_the_lowest_form_eV": {"r²SCAN": 0.28}}, {"form": "E", "P": {"neighbours_A": {"Si": [2.33, 2.33], "Mo": [2.37, 2.37]}, "next_atom_beyond_those_A": 2.8, "Voronoi_volume_A3": 16.2, "from_the_nearest_Si_site_A": 1.42, "Bader_charge_e": -0.96}, "emptiest_Si_site_before_it_was_emptied": {"neighbours_A": {"Si": [2.58, 2.63, 2.63, 2.63, 2.63, 3.2, 3.2, 3.2, 3.2], "Mo": [2.6, 2.6, 2.6, 2.6, 2.62]}, "next_atom_beyond_those_A": 4.11, "Voronoi_volume_A3": 13.4}, "nearest_atom_to_that_site_now_A": 1.43, "P_to_that_A": 1.43, "over_the_lowest_form_eV": {"r²SCAN": 0.72}}], "main_hops": [{"hop": 1, "between_forms": ["B", "E"], "atoms_that_move_A": [["P", 1.32]], "P_at_the_top": {"neighbours_A": {"Mo": [2.33, 2.38, 2.66], "Si": [2.36, 2.48, 2.86]}, "next_atom_beyond_those_A": 2.99, "Voronoi_volume_A3": 16.2, "Bader_charge_e": -0.74}, "top_over_its_two_ends_eV": {"r²SCAN": [0.56, 0.04]}, "top_over_the_lowest_form_eV": {"r²SCAN": 0.76}}, {"hop": 2, "between_forms": ["B", "C"], "atoms_that_move_A": [["Si", 2.29]], "Si_at_the_top": {"neighbours_A": {"Mo": [2.36, 2.36], "Si": [2.55, 2.56, 2.65, 2.65]}, "next_atom_beyond_those_A": 3.15, "Voronoi_volume_A3": 16.5, "Bader_charge_e": 0.09}, "top_over_its_two_ends_eV": {"r²SCAN": [0.57, 0.5]}, "top_over_the_lowest_form_eV": {"r²SCAN": 0.76}}, {"hop": 3, "between_forms": ["D", "one that isn't listed"], "atoms_that_move_A": [["Si", 2.33]], "Si_at_the_top": {"neighbours_A": {"Mo": [2.36, 2.36], "Si": [2.55, 2.55, 2.63, 2.65]}, "next_atom_beyond_those_A": 3.15, "Voronoi_volume_A3": 16.4, "Bader_charge_e": 0.09}, "top_over_the_lowest_form_eV": {"r²SCAN": 0.82}}, {"hop": 4, "between_forms": ["D", "C"], "atoms_that_move_A": [["Si", 2.34]], "Si_at_the_top": {"neighbours_A": {"Mo": [2.36, 2.37], "Si": [2.48, 2.48, 2.7, 2.72]}, "next_atom_beyond_those_A": 3.06, "Voronoi_volume_A3": 16.4, "Bader_charge_e": 0.07}, "top_over_its_two_ends_eV": {"r²SCAN": [0.57, 0.59]}, "top_over_the_lowest_form_eV": {"r²SCAN": 0.86}}], "lowest_route_in_any_direction": {"hops_in_a_repeat": 16, "repeat_A": 3.2, "highest_hop": 4, "migration_barrier_eV": {"r²SCAN": 0.86, "PBEsol": 0.82, "RPBE": 0.77}}}], "at_the_boundary": [{"defect": "P in place of Si, with one Si vacancy", "searched": {"PET-MAD": {"starts": 169, "forms": 155, "paths": 254}, "r²SCAN": {"forms": 31, "paths": 17, "further_tops_looked_at": 6}}, "forms": [{"form": "A", "P": {"height_A": 0.0, "neighbours_A": {"Mo": [2.38, 2.5, 2.5, 2.53], "Si": [2.41, 2.41, 2.72, 2.72]}, "next_atom_beyond_those_A": 3.51, "Voronoi_volume_A3": 15.5, "from_the_nearest_Si_site_A": 0.08, "Bader_charge_e": -0.96}, "emptiest_Si_site_before_it_was_emptied": {"height_A": 0.0, "neighbours_A": {"Si": [2.55, 2.68, 2.68, 2.73, 2.73], "Mo": [2.62, 2.62, 2.68, 2.77]}, "next_atom_beyond_those_A": 3.2, "Voronoi_volume_A3": 15.3}, "nearest_atom_to_that_site_now_A": 2.48, "P_to_that_A": 2.48, "over_the_lowest_form_eV": {"r²SCAN": 0.0}}, {"form": "B", "P": {"height_A": 1.21, "neighbours_A": {"Si": [2.38, 2.5, 2.65, 2.71, 2.83, 3.08, 3.09], "Mo": [2.41, 2.54, 2.58, 2.64]}, "next_atom_beyond_those_A": 3.46, "Voronoi_volume_A3": 13.7, "from_the_nearest_Si_site_A": 0.02, "Bader_charge_e": -0.93}, "emptiest_Si_site_before_it_was_emptied": {"height_A": 1.23, "neighbours_A": {"Si": [2.45, 2.5, 2.61, 2.68, 2.73], "Mo": [2.47, 2.61, 2.61, 2.67]}, "next_atom_beyond_those_A": 3.04, "Voronoi_volume_A3": 13.9}, "nearest_atom_to_that_site_now_A": 2.32, "P_to_that_A": 4.53, "over_the_lowest_form_eV": {"r²SCAN": 0.05}}, {"form": "C", "P": {"height_A": 1.96, "neighbours_A": {"Si": [2.44, 2.59, 2.66, 2.69, 2.69], "Mo": [2.52, 2.53, 2.54, 2.57, 2.61]}, "next_atom_beyond_those_A": 3.21, "Voronoi_volume_A3": 13.2, "from_the_nearest_Si_site_A": 0.05, "Bader_charge_e": -0.83}, "emptiest_Si_site_before_it_was_emptied": {"height_A": 1.23, "neighbours_A": {"Si": [2.45, 2.5, 2.61, 2.68, 2.73], "Mo": [2.47, 2.61, 2.61, 2.67]}, "next_atom_beyond_those_A": 3.04, "Voronoi_volume_A3": 13.9}, "nearest_atom_to_that_site_now_A": 2.31, "P_to_that_A": 3.98, "over_the_lowest_form_eV": {"r²SCAN": 0.3}}, {"form": "D", "P": {"height_A": 0.12, "neighbours_A": {"Si": [2.36, 2.48, 2.58, 2.88], "Mo": [2.38, 2.39, 2.49, 2.52]}, "next_atom_beyond_those_A": 3.39, "Voronoi_volume_A3": 14.3, "from_the_nearest_Si_site_A": 0.13, "Bader_charge_e": -0.99}, "emptiest_Si_site_before_it_was_emptied": {"height_A": 2.45, "neighbours_A": {"Si": [2.57, 2.59, 2.65, 2.66, 2.77, 3.07, 3.18, 3.2, 3.22], "Mo": [2.58, 2.61, 2.62, 2.62, 2.74]}, "next_atom_beyond_those_A": 4.1, "Voronoi_volume_A3": 13.9}, "nearest_atom_to_that_site_now_A": 2.45, "P_to_that_A": 2.66, "over_the_lowest_form_eV": {"r²SCAN": 0.71}}, {"form": "E", "P": {"height_A": 2.0, "neighbours_A": {"Si": [2.45, 2.75, 2.77, 2.78], "Mo": [2.48, 2.49, 2.56, 2.57, 2.83]}, "next_atom_beyond_those_A": 3.24, "Voronoi_volume_A3": 15.2, "from_the_nearest_Si_site_A": 0.21, "Bader_charge_e": -0.82}, "emptiest_Si_site_before_it_was_emptied": {"height_A": 2.45, "neighbours_A": {"Si": [2.57, 2.59, 2.65, 2.66, 2.77, 3.07, 3.18, 3.2, 3.22], "Mo": [2.58, 2.61, 2.62, 2.62, 2.74]}, "next_atom_beyond_those_A": 4.1, "Voronoi_volume_A3": 13.9}, "nearest_atom_to_that_site_now_A": 2.37, "P_to_that_A": 2.37, "over_the_lowest_form_eV": {"r²SCAN": 0.83}}, {"form": "F", "P": {"height_A": 1.25, "neighbours_A": {"Si": [2.2, 2.41], "Mo": [2.46, 2.5, 2.58, 2.71]}, "next_atom_beyond_those_A": 3.18, "Voronoi_volume_A3": 16.0, "from_the_nearest_Si_site_A": 1.47, "Bader_charge_e": -1.16}, "emptiest_Si_site_before_it_was_emptied": {"height_A": 2.45, "neighbours_A": {"Si": [2.57, 2.59, 2.65, 2.66, 2.77, 3.07, 3.18, 3.2, 3.22], "Mo": [2.58, 2.61, 2.62, 2.62, 2.74]}, "next_atom_beyond_those_A": 4.1, "Voronoi_volume_A3": 13.9}, "nearest_atom_to_that_site_now_A": 1.48, "P_to_that_A": 1.48, "over_the_lowest_form_eV": {"r²SCAN": 0.93}}], "main_hops": [{"hop": 1, "between_forms": ["one that isn't listed", "E"], "atoms_that_move_A": [["P", 2.13]], "P_at_the_top": {"height_A": 2.16, "neighbours_A": {"Mo": [2.33, 2.35, 2.39, 2.41]}, "next_atom_beyond_those_A": 2.91, "Voronoi_volume_A3": 16.8, "Bader_charge_e": -0.65}, "top_over_the_lowest_form_eV": {"r²SCAN": 1.19}}, {"hop": 2, "between_forms": ["one that isn't listed", "one that isn't listed"], "atoms_that_move_A": [["Si", 2.26]], "Si_at_the_top": {"height_A": 0.46, "neighbours_A": {"Mo": [2.41, 2.46, 2.72], "Si": [2.42, 2.62, 2.98]}, "next_atom_beyond_those_A": 3.04, "Voronoi_volume_A3": 17.1, "Bader_charge_e": 0.08}, "top_over_the_lowest_form_eV": {"r²SCAN": 1.24}}, {"hop": 3, "between_forms": ["F", "D"], "atoms_that_move_A": [["P", 1.38]], "P_at_the_top": {"height_A": 0.69, "neighbours_A": {"Si": [2.2, 2.4], "Mo": [2.4, 2.46, 2.48]}, "next_atom_beyond_those_A": 2.96, "Voronoi_volume_A3": 15.8, "Bader_charge_e": -1.22}, "top_over_its_two_ends_eV": {"r²SCAN": [0.32, 0.54]}, "top_over_the_lowest_form_eV": {"r²SCAN": 1.25}}, {"hop": 4, "between_forms": ["C", "E"], "atoms_that_move_A": [["Si", 2.84]], "Si_at_the_top": {"height_A": 1.53, "neighbours_A": {"Si": [2.22, 2.39], "Mo": [2.46, 2.55, 2.58]}, "next_atom_beyond_those_A": 2.89, "Voronoi_volume_A3": 16.4}, "top_over_its_two_ends_eV": {"r²SCAN": [1.0, 0.47]}, "top_over_the_lowest_form_eV": {"r²SCAN": 1.3}}], "lowest_route_along_[1-20]": {"hops_in_a_repeat": 20, "repeat_A": {"[1-20]": 2.15, "[21-5]": 3.97}, "highest_hop": 4, "migration_barrier_eV": {"r²SCAN": 1.3, "PBEsol": 1.34, "RPBE": 1.22}}, "lowest_route_along_[21-5]": {"hops_in_a_repeat": 20, "repeat_A": {"[1-20]": 2.15, "[21-5]": 3.97}, "highest_hop": 4, "migration_barrier_eV": {"r²SCAN": 1.3, "PBEsol": 1.34, "RPBE": 1.22}}}], "result": {"in the perfect crystal": {"migration_barrier_eV": {"r²SCAN": 0.86, "PBEsol": 0.82, "RPBE": 0.77}}, "along [1-20]": {"migration_barrier_eV": {"r²SCAN": 1.3, "PBEsol": 1.34, "RPBE": 1.22}}, "along [21-5]": {"migration_barrier_eV": {"r²SCAN": 1.3, "PBEsol": 1.34, "RPBE": 1.22}}, "segregation_energy_eV_negative_if_bound": {"r²SCAN": -0.91, "PBEsol": -0.86, "RPBE": -0.76}, "easiest_direction_less_the_perfect_crystal_eV": {"r²SCAN": 0.44, "PBEsol": 0.52, "RPBE": 0.45}, "agreement": "The methods agree on the sign. In r²SCAN, PBEsol and RPBE the migration barrier is higher along the boundary. They span 0.08 eV, or 15% of the largest.", "log10_rates": {"about": "The common logarithm of (kT/h) exp(−E/kT), per second, with that migration barrier as E. The prefactor is assumed, and entropies and correlation are left out, so it may be off by a few powers of ten. It's for a defect that is already there.", "at_100_C": {"easiest direction": {"r²SCAN": -4.7, "PBEsol": -5.2, "RPBE": -3.6, "spread": 1.6}, "perfect crystal": {"r²SCAN": 1.3, "PBEsol": 1.8, "RPBE": 2.5, "spread": 1.2}}, "at_400_C": {"easiest direction": {"r²SCAN": 3.4, "PBEsol": 3.1, "RPBE": 4.0, "spread": 0.9}, "perfect crystal": {"r²SCAN": 6.7, "PBEsol": 7.0, "RPBE": 7.4, "spread": 0.7}}}}, "structures": {"of": "P in place of Si, with one Si vacancy, at the boundary, relaxed in r²SCAN", "cell_A": [[9.3072, 3.9741, 0.0], [-2.8638, 7.9482, 0.0], [0.0, 0.0, 25.7905]], "boundary_at_z_A": 12.9, "symbols": "Mo Mo Mo Mo Mo Mo Mo Mo Mo Si Si Si Si Si Si Si Si Si Si Si Si Si Si Si Si Si Si Mo Mo Mo Mo Mo Mo Mo Mo Mo Mo Mo Mo Mo Mo Mo Mo Mo Mo Mo Mo Mo Mo Mo Mo Mo Mo Mo Mo Mo Mo Mo Mo Mo Mo Mo Mo Mo Mo Mo Mo Mo Mo Mo Mo Mo Si Si Si Si Si Si Si Si Si Si Si Si Si Si Si Si Si Si Si Si Si Si Si Si Si Si Si Si Si Si Si Si Si Si Si Si Si Si Si Si Si Si Si Si Si Si Si Si Si Si Si Si Si Si Si Si Si Si Si Si Si Si Si Si Si Si Si Si Si Si Si Si Si Si Si Si Si Si Si Si Si Si Si Si Si Si Si Si P", "lowest_form_A": [[2.23, -1.09, 0.0], [6.46, -0.9, 1.56], [6.46, -0.9, 24.23], [4.38, 2.89, 0.0], [8.61, 3.08, 1.56], [8.61, 3.08, 24.23], [6.52, 6.86, 0.0], [10.75, 7.05, 1.56], [10.75, 7.05, 24.23], [2.42, 1.41, 0.0], [4.62, 0.12, 0.0], [4.27, -2.28, 1.23], [1.44, 0.48, 1.99], [1.44, 0.48, 23.8], [4.27, -2.28, 24.56], [4.56, 5.38, 0.0], [6.77, 4.1, 0.0], [6.42, 1.69, 1.23], [3.59, 4.45, 1.99], [3.59, 4.45, 23.8], [6.42, 1.69, 24.56], [6.71, 9.36, 0.0], [8.92, 8.07, 0.0], [8.56, 5.66, 1.23], [5.74, 8.43, 1.99], [5.74, 8.43, 23.8], [8.56, 5.66, 24.56], [3.57, -0.65, 2.94], [0.72, -0.4, 4.32], [5.02, -0.13, 5.75], [2.15, 0.13, 7.14], [6.45, 0.39, 8.56], [3.6, 0.65, 9.92], [0.64, 0.92, 11.28], [5.01, 1.09, 12.9], [0.64, 0.92, 14.51], [3.6, 0.65, 15.87], [6.45, 0.39, 17.23], [2.15, 0.13, 18.65], [5.02, -0.13, 20.04], [0.72, -0.4, 21.46], [3.57, -0.65, 22.85], [5.72, 3.32, 2.94], [2.87, 3.58, 4.33], [7.16, 3.84, 5.74], [4.3, 4.1, 7.14], [8.59, 4.36, 8.54], [5.74, 4.62, 9.94], [2.85, 4.87, 11.37], [7.08, 5.05, 12.9], [2.85, 4.87, 14.42], [5.74, 4.62, 15.85], [8.59, 4.36, 17.26], [4.3, 4.1, 18.65], [7.16, 3.84, 20.05], [2.87, 3.58, 21.46], [5.72, 3.32, 22.85], [7.87, 7.3, 2.94], [5.02, 7.55, 4.33], [9.31, 7.82, 5.74], [6.45, 8.07, 7.14], [10.75, 8.34, 8.55], [7.88, 8.6, 9.95], [5.03, 8.83, 11.33], [9.29, 8.98, 12.9], [5.03, 8.83, 14.46], [7.88, 8.6, 15.84], [10.75, 8.34, 17.24], [6.45, 8.07, 18.65], [9.31, 7.82, 20.05], [5.02, 7.55, 21.46], [7.87, 7.3, 22.85], [3.62, 1.92, 2.45], [5.71, 0.74, 3.43], [5.74, -1.79, 3.85], [2.86, 1.02, 4.83], [2.88, -1.52, 5.26], [5.02, -2.71, 6.22], [2.15, 2.71, 6.69], [4.29, 1.52, 7.65], [4.31, -1.02, 8.07], [1.42, 1.79, 9.04], [1.46, -0.74, 9.5], [3.54, -1.92, 10.47], [5.72, -0.48, 10.94], [2.87, 2.18, 11.7], [2.87, 2.18, 14.09], [5.72, -0.48, 14.85], [3.54, -1.92, 15.32], [1.46, -0.74, 16.29], [1.42, 1.79, 16.75], [4.31, -1.02, 17.72], [4.3, 1.52, 18.14], [2.15, 2.71, 19.1], [5.02, -2.71, 19.57], [2.88, -1.52, 20.53], [2.86, 1.02, 20.96], [5.74, -1.79, 21.94], [5.71, 0.74, 22.36], [3.62, 1.92, 23.34], [5.76, 5.89, 2.45], [7.85, 4.71, 3.43], [7.89, 2.18, 3.85], [5.01, 4.99, 4.83], [5.02, 2.45, 5.26], [7.16, 1.26, 6.22], [4.3, 6.68, 6.69], [6.44, 5.5, 7.64], [6.46, 2.95, 8.07], [3.58, 5.76, 9.07], [3.6, 3.22, 9.5], [5.7, 2.04, 10.46], [7.88, 3.49, 10.91], [5.07, 6.24, 11.67], [6.92, 2.54, 12.9], [4.69, 3.78, 12.9], [5.07, 6.24, 14.12], [7.88, 3.49, 14.88], [5.7, 2.04, 15.34], [3.6, 3.22, 16.29], [3.58, 5.76, 16.72], [6.46, 2.95, 17.72], [6.44, 5.49, 18.15], [4.3, 6.68, 19.1], [7.16, 1.26, 19.57], [5.02, 2.45, 20.53], [5.01, 4.99, 20.96], [7.89, 2.18, 21.94], [7.85, 4.71, 22.36], [5.76, 5.89, 23.34], [7.91, 9.87, 2.45], [10.0, 8.69, 3.43], [10.03, 6.16, 3.85], [7.16, 8.96, 4.83], [7.17, 6.42, 5.26], [9.31, 5.24, 6.22], [6.45, 10.65, 6.68], [8.59, 9.48, 7.65], [8.6, 6.93, 8.08], [5.73, 9.74, 9.05], [5.76, 7.2, 9.48], [7.86, 6.02, 10.45], [10.04, 7.46, 10.91], [7.26, 10.29, 11.7], [9.06, 6.54, 12.9], [6.89, 7.84, 12.89], [7.26, 10.29, 14.09], [10.04, 7.46, 14.88], [7.86, 6.02, 15.34], [5.76, 7.2, 16.31], [5.73, 9.74, 16.74], [8.6, 6.93, 17.72], [8.59, 9.47, 18.14], [6.45, 10.65, 19.11], [9.31, 5.24, 19.57], [7.17, 6.42, 20.54], [7.16, 8.96, 20.96], [10.03, 6.16, 21.94], [10.0, 8.69, 22.36], [7.91, 9.87, 23.34], [4.66, -1.41, 12.9]], "top_of_the_easiest_route_A": [[2.23, -1.09, 0.0], [6.46, -0.9, 1.56], [6.46, -0.9, 24.23], [4.38, 2.89, 0.0], [8.61, 3.08, 1.56], [8.61, 3.08, 24.23], [6.52, 6.86, 0.0], [10.75, 7.05, 1.56], [10.75, 7.05, 24.23], [2.42, 1.41, 0.0], [4.62, 0.12, 0.0], [4.27, -2.28, 1.23], [1.44, 0.48, 1.99], [1.44, 0.48, 23.8], [4.27, -2.28, 24.56], [4.56, 5.38, 0.0], [6.77, 4.1, 0.0], [6.42, 1.69, 1.23], [3.59, 4.45, 1.99], [3.59, 4.45, 23.8], [6.42, 1.69, 24.56], [6.71, 9.36, 0.0], [8.92, 8.07, 0.0], [8.56, 5.66, 1.23], [5.74, 8.43, 1.99], [5.74, 8.43, 23.8], [8.56, 5.66, 24.56], [3.57, -0.65, 2.94], [0.72, -0.4, 4.33], [5.0, -0.14, 5.74], [2.14, 0.12, 7.14], [6.45, 0.33, 8.51], [3.56, 0.6, 9.99], [0.59, 0.82, 11.32], [5.0, 1.07, 12.97], [0.75, 0.9, 14.43], [3.62, 0.66, 15.87], [6.47, 0.39, 17.24], [2.16, 0.13, 18.65], [5.03, -0.13, 20.04], [0.73, -0.39, 21.46], [3.58, -0.65, 22.85], [5.72, 3.32, 2.94], [2.86, 3.58, 4.32], [7.15, 3.83, 5.75], [4.28, 4.1, 7.11], [8.58, 4.35, 8.53], [5.7, 4.65, 9.94], [2.87, 4.94, 11.32], [7.1, 5.06, 12.94], [2.88, 4.88, 14.47], [5.75, 4.62, 15.82], [8.61, 4.38, 17.22], [4.32, 4.11, 18.65], [7.18, 3.85, 20.04], [2.88, 3.58, 21.46], [5.73, 3.32, 22.85], [7.87, 7.29, 2.94], [5.01, 7.55, 4.32], [9.3, 7.81, 5.74], [6.44, 8.07, 7.13], [10.73, 8.33, 8.55], [7.88, 8.57, 9.95], [5.01, 8.76, 11.35], [9.24, 9.04, 12.92], [5.03, 8.85, 14.47], [7.91, 8.6, 15.85], [10.76, 8.34, 17.23], [6.46, 8.08, 18.65], [9.32, 7.82, 20.04], [5.02, 7.56, 21.46], [7.87, 7.3, 22.85], [3.61, 1.92, 2.45], [5.7, 0.74, 3.43], [5.73, -1.79, 3.85], [2.86, 1.01, 4.84], [2.87, -1.53, 5.26], [5.0, -2.71, 6.21], [2.14, 2.69, 6.68], [4.32, 1.49, 7.66], [4.28, -1.02, 8.11], [1.4, 1.76, 9.1], [1.46, -0.75, 9.48], [3.52, -1.95, 10.46], [4.74, -1.4, 12.9], [2.58, -0.04, 12.69], [2.93, 2.23, 14.02], [5.75, -0.48, 14.91], [3.56, -1.91, 15.33], [1.49, -0.73, 16.3], [1.45, 1.79, 16.73], [4.32, -1.01, 17.71], [4.31, 1.53, 18.15], [2.16, 2.71, 19.1], [5.03, -2.71, 19.57], [2.88, -1.52, 20.53], [2.87, 1.02, 20.96], [5.74, -1.79, 21.94], [5.71, 0.74, 22.36], [3.62, 1.92, 23.34], [5.76, 5.89, 2.45], [7.85, 4.71, 3.43], [7.88, 2.18, 3.85], [5.01, 4.99, 4.82], [5.02, 2.44, 5.26], [7.15, 1.27, 6.23], [4.28, 6.68, 6.69], [6.43, 5.48, 7.63], [6.41, 2.92, 8.19], [3.56, 5.78, 9.03], [3.53, 3.22, 9.29], [4.11, 2.71, 11.37], [7.79, 3.46, 10.84], [5.09, 6.24, 11.68], [6.94, 2.55, 12.82], [4.84, 3.86, 13.33], [5.08, 6.31, 14.12], [7.92, 3.48, 14.86], [5.72, 2.05, 15.33], [3.61, 3.22, 16.31], [3.59, 5.76, 16.74], [6.47, 2.96, 17.71], [6.46, 5.5, 18.15], [4.31, 6.68, 19.1], [7.18, 1.27, 19.57], [5.03, 2.45, 20.54], [5.02, 4.99, 20.96], [7.89, 2.19, 21.94], [7.86, 4.72, 22.36], [5.77, 5.9, 23.34], [7.91, 9.87, 2.45], [10.0, 8.69, 3.43], [10.03, 6.15, 3.85], [7.15, 8.96, 4.83], [7.16, 6.42, 5.26], [9.3, 5.23, 6.22], [6.43, 10.64, 6.69], [8.56, 9.46, 7.64], [8.59, 6.91, 8.08], [5.68, 9.71, 9.06], [5.75, 7.17, 9.46], [7.83, 6.02, 10.43], [10.14, 7.43, 10.93], [7.15, 10.22, 11.64], [9.08, 6.55, 12.86], [6.86, 7.82, 12.82], [7.26, 10.25, 14.1], [10.05, 7.47, 14.86], [7.88, 6.03, 15.32], [5.78, 7.22, 16.32], [5.75, 9.74, 16.73], [8.62, 6.94, 17.71], [8.6, 9.48, 18.14], [6.46, 10.66, 19.1], [9.32, 5.24, 19.57], [7.18, 6.43, 20.54], [7.17, 8.97, 20.96], [10.04, 6.16, 21.94], [10.01, 8.69, 22.36], [7.92, 9.87, 23.34], [5.71, -0.32, 10.9]]}, "run_times": ["search for forms and paths on the learned potential PET-MAD (161 atoms): 2,124 s on 16 vCPUs (AMD EPYC).", "r²SCAN relaxations of forms, paths and saddles in the DFT code, 12 runs (161 atoms): 12 to 151 s each on one H100.", "force constants on the learned potential PET-MAD, from which DFT's optimiser starts, 10 runs (161 atoms): 42 to 271 s each on 8 vCPUs (AMD EPYC, Intel Xeon).", "search for forms and paths on the learned potential PET-MAD, 16 runs (80 to 161 atoms): 3 to 397 s each on 8 vCPUs (AMD EPYC, Intel Xeon).", "r²SCAN single point, with a search for lower electronic states, in the DFT code, 12 runs (161 to 432 atoms): 32 to 69 s each on one H100.", "PBEsol stresses of the perfect crystal, for its lattice, in the DFT code (3 atoms): 20 s on 16 vCPUs (AMD EPYC).", "PBEsol single point, with a search for lower electronic states, in the DFT code, 6 runs (161 to 432 atoms): 17 to 35 s each on one H100.", "RPBE stresses of the perfect crystal, for its lattice, in the DFT code (3 atoms): 19 s on 16 vCPUs (AMD EPYC).", "RPBE single point, with a search for lower electronic states, in the DFT code, 6 runs (161 to 432 atoms): 17 to 32 s each on one H100.", "r²SCAN single point, with a search for lower electronic states, in the DFT code (162 atoms): 27 s on one H200.", "PBEsol single point, with a search for lower electronic states, in the DFT code (162 atoms): 14 s on one H200.", "RPBE single point, with a search for lower electronic states, in the DFT code (162 atoms): 22 s on one H200.", "r²SCAN relaxations of forms, paths and saddles in the DFT code, 7 runs (80 atoms): 74 to 506 s each on 8 vCPUs (AMD EPYC, AMD EPYC 9755).", "r²SCAN single point, with a search for lower electronic states, in the DFT code, 11 runs (80 to 81 atoms): 231 to 440 s each on 8 vCPUs (AMD EPYC, AMD EPYC 9755).", "PBEsol single point, with a search for lower electronic states, in the DFT code, 5 runs (80 to 81 atoms): 78 to 230 s each on 8 vCPUs (AMD EPYC, AMD EPYC 9755).", "RPBE single point, with a search for lower electronic states, in the DFT code, 5 runs (80 to 81 atoms): 99 to 149 s each on 8 vCPUs (AMD EPYC, AMD EPYC 9755, Intel Xeon).", "r²SCAN relaxation (80 atoms): 79 s on 8 vCPUs (AMD EPYC 9755).", "rev-vdW-DF2 stresses of the perfect crystal, for its lattice, in the DFT code (3 atoms): 36 s on 16 vCPUs (Intel Xeon).", "rev-vdW-DF2 single point, with a search for lower electronic states, in the DFT code, 2 runs (80 to 81 atoms): 112 to 173 s each on 8 vCPUs (AMD EPYC, AMD EPYC 9755).", "r²SCAN relaxation (431 atoms): 16 s on one H100.", "rev-vdW-DF2 single point, with a search for lower electronic states, in the DFT code, 2 runs (431 to 432 atoms): 25 to 34 s each on one H100."]}